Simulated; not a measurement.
{"formula": "Ti10Ge7", "space_group": "P-31m", "property": "magnetic ground state among collinear orders", "method": {"name": "r²SCAN", "program": "dft", "known_error": "On metals with no moment on V to Ni or in an f shell in our tests, it told rightly whether a magnet has a net moment or is an antiferromagnet in 4 of 7, gave moments to 7 of 18 that have no magnetic order, and made weak magnets' moments several times too large. Its competing phases and elements may have used one too. Put on one zero, their energies agreed within 0.13 meV per atom in nine of ten, but about one magnetic run in fifty ended in another state."}, "notes": ["The moments are spins alone, and a site's is that within a sphere whose radius is about 0.4 of its atom's shortest bond.", "A label such as Ti1 counts that element's sites, in the structure's order."], "caution": "Some of these results are doubtful; see the notes after them.", "structure": {"cell": {"a": 7.674, "c": 5.312}, "sites": [["Ti", "2c", "1/3", "2/3", 0], ["Ti", "2d", "1/3", "2/3", 0.5], ["Ti", "6k", 0.266, 0, 0.2621], ["Ge", "1a", 0, 0, 0], ["Ge", "6k", 0.3886, 0, 0.7525]], "relaxed_in": "r²SCAN", "starting_structure": "a guess, made by putting other elements into another crystal's structure, and relaxing or resizing it with learned potentials"}, "values": {"magnetic_order": "antiferromagnetic", "kind_of_order_is_decided_in_this_method": false, "net_moment_μB_per_formula_unit": 0.0, "site_moments_μB": {"Ti1": [0.18, -0.18], "Ti2": [0.27, -0.27]}, "list_of_orders": [{"order": "spins opposed in none of the Ti2–Ti2 pairs at 4.43 Å and all at 5.31 Å (0.3 μB on only half of the Ti)", "energy_meV_per_magnetic_atom": -3.8}, {"order": "no moments", "energy_meV_per_magnetic_atom": 0}]}, "ground_state": {"method": "r²SCAN", "program": "dft", "energy_above_hull_meV_per_atom": 5}, "notes_on_the_results": {"notes": ["By their coarse meshes of k-points, the list's energies can be several meV off.", "The magnetic order is undecided, since the lowest states are too close to rank with confidence. The values are for one of them. Spins are opposed in half of the Ti1–Ti2 pairs at 2.66 Å. The spins form (001) layers 2.7 Å apart, two up and two down. Only some starts reach its moments, and DFT often gives such a metal moments that the real one lacks, so this one's may not be real.", "This is the lowest state found from nine collinear starts. The list's distances and energies, per magnetic atom, are from rougher runs with fewer k-points, on the structure relaxed from parallel spins. The order that ends lowest has half of Ti1–Ti2 at 2.65 Å, none of Ti2–Ti2 at 4.43 Å and all at 5.31 Å opposed. With the two compared states relaxed and with the full k-points, this state lies 3.0 meV per magnetic atom below the state without moments. The atoms that count as magnetic here are 2/5 of the Ti."]}}